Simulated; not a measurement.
{"material": "I4/mmm Ba₂PbO₄(001) on P6₃/mmc BN(0001)", "family": "junctions of semiconductors and insulators", "design": {"substrate": "BN", "film": "Ba2PbO4", "fit": 1}, "method": "One abrupt interface between two stoichiometric slabs in vacuum, at 0 K, with the film strained to the substrate. Each crystal was relaxed beforehand in r²SCAN+rVV10 in VASP. The learned potential PET-MAD ranked its faces and endings, and with D3 chose the arrangement, and but for a ferromagnet set the film's thinning and inner displacements and each slab's far face, which DFT holds as they are. r²SCAN+rVV10 in our DFT code (PAW, 480 eV, dipole correction) relaxed up to 6 Å on each side of the interface, and the same atoms of each slab alone, for up to three pairs of endings. The values are those of the pair with the highest work of separation less what its two cuts cost in the potential. Band edges are those of the unstrained bulk crystals in HSE06, plus any spin–orbit shift from r²SCAN in VASP, lined up by the atoms' potentials in each slab's middle, and followed to the interface along any field there.", "check_against_measurements": {"summary": "The valence offsets were compared with published measurements on 103 pairs, whatever face was measured, and the conduction offsets on 40, many of them derived from measured gaps. They were 0.91 and 0.93 eV off (root mean square). Half of the valence offsets were within 0.38 eV, but 19 missed by over 1 eV, and the worst by 3.9 eV. Sorted afterwards, those with a face that is said to be made neutral by a partly filled plane, or with a warning of a field, did no better than predicting no change, and those with a gap of over 6 eV were about 1.2 eV off. The work and the dipole are unchecked. About a fifth of the library was added after this comparison: most of its magnets, ordered alloys and semimetals, every crystal of over 24 atoms, and those with Pr, Nd or a noble gas.", "properties": {"valence offset": {"bar": "missed, with a mean error in a change of 0.92 eV, against a bar of 0.35 and 1.76 for predicting no change", "least_change_taken_as_resolved": "0.95 eV"}, "conduction offset": {"bar": "missed, with a mean error in a change of 0.70 eV, against a bar of 0.35 and 1.42 for predicting no change", "least_change_taken_as_resolved": "0.95 eV"}}}, "known_limit": "Our DFT code often warns that a k-mesh, which is shifted off Γ, lacks the crystal's symmetry. For 107 bulk crystals with that warning, the HSE06 gaps were within 0.1 eV of VASP's. Its effect on the slabs is untested.", "warnings": ["Nothing tests whether the two crystals would react, or whether this interface could be grown. Other faces, endings or oxygen contents can give very different values."], "substrate": {"formula": "BN", "space_group": "P6_3/mmc", "lattice_lengths_A": [2.502, 2.502, 6.471], "face": "(0001)", "cells_in_the_ending": 1, "outer_planes_before_relaxing": "BN, BN at 3.2 Å", "hse06_gap_eV": 5.52, "spin_orbit_coupling_included": false, "bare_ionisation_energy_eV": 6.58, "bare_electron_affinity_eV": 1.06}, "film": {"formula": "Ba2PbO4", "space_group": "I4/mmm", "lattice_lengths_A": [4.31, 4.31, 13.245], "face": "(001)", "cells_in_the_ending": 1, "outer_planes_before_relaxing": "BaO, PbO₂ at 2.2 Å", "hse06_gap_eV": 2.41, "spin_orbit_coupling_included": true, "bare_ionisation_energy_eV": 4.82, "bare_electron_affinity_eV": 2.41}, "fit": "3 cells of Ba₂PbO₄(001) on 10 of BN(0001), with [010] along [1-100], in 54.2 Å² and 183 atoms; the film is strained by +0.5% and −3.2% in the plane and +1.2% along its normal", "values": {"valence_offset_eV": 1.67, "conduction_offset_eV": -1.43, "work_of_separation_J_per_m2": 0.4, "shortest_distance_across_A": 2.92, "interface_dipole_eV": -0.09, "alignment": "straddling (type I), with the lower conduction edge in Ba₂PbO₄ and the higher valence edge in Ba₂PbO₄"}, "standard_errors": {}, "definitions": {"valence_offset_eV": "The film's valence edge less the substrate's.", "conduction_offset_eV": "The film's conduction edge less the substrate's.", "work_of_separation_J_per_m2": "The energy to part the interface into two relaxed slabs, with the film still strained.", "shortest_distance_across_A": "The shortest distance between an atom of the substrate and one of the film.", "interface_dipole_eV": "How far joining raises the film's levels against the substrate's, from where a common vacuum level puts them."}, "search": ["the learned potential PET-MAD, with D3's dispersion, relaxed 32 placings, and has a work of separation of 0.44 J/m² for this one", "BN ends, before relaxing and in one cell of its face, in BN, BN at 3.2 Å", "Ba₂PbO₄ ends, before relaxing and in one cell of its face, in BaO, PbO₂ at 2.2 Å"], "other_endings": [], "bonding": "shortest distance across 2.92 Å (O–B, the film's atom first); contacts within 1.17 times their covalent radii and 0.7 Å of both atoms' shortest: Ba–B 5.5 per nm² at 3.28–3.37 Å", "structure": {"cell_A": [[0.0, 4.334, 0.0], [-12.511, 0.0, 0.0], [0.0, 0.0, 50.4]], "symbols": "B N B N B N B N B N B N B N B N B N B N B N B N B N B N B N B N B N B N B N B N B N B N B N B N B N B N B N B N B N B N B N B N B N B N B N B N B N B N B N B N B N B N B N B N B N B N B N B N B N B N B N B N B N B N B N B N B N B N B N B N O Ba Pb O O Ba O O Ba Pb O O Ba O O Ba Pb O O Ba O O Ba Pb O O Ba O O Ba Pb O O Ba O O Ba Pb O O Ba O O Ba Pb O O Ba O O Ba Pb O O Ba O O Ba Pb O O Ba O", "substrate_atoms": 120, "positions_from_the_learned_potential_A": [[-9.99, 1.44, 6.56], [-8.74, 0.72, 6.56], [-8.77, 0.71, 9.88], [-10.02, 1.44, 9.88], [-10.01, 1.44, 13.25], [-8.76, 0.72, 13.25], [-8.76, 0.72, 16.49], [-10.01, 1.44, 16.49], [-10.0, 1.44, 19.84], [-8.75, 0.72, 19.85], [-8.74, 0.7, 23.17], [-10.0, 1.42, 23.2], [-11.24, 3.61, 6.56], [-9.99, 2.89, 6.56], [-10.02, 2.88, 9.88], [-11.27, 3.6, 9.88], [-11.26, 3.61, 13.25], [-10.01, 2.89, 13.25], [-10.01, 2.89, 16.49], [-11.26, 3.61, 16.49], [-11.25, 3.61, 19.84], [-10.0, 2.89, 19.84], [-10.0, 2.86, 23.19], [-11.25, 3.59, 23.18], [-7.49, 1.44, 6.56], [-6.24, 0.72, 6.56], [-6.27, 0.71, 9.88], [-7.52, 1.44, 9.88], [-7.51, 1.44, 13.25], [-6.26, 0.72, 13.25], [-6.26, 0.72, 16.49], [-7.51, 1.44, 16.49], [-7.49, 1.44, 19.84], [-6.24, 0.72, 19.84], [-6.25, 0.7, 23.17], [-7.5, 1.42, 23.16], [-8.74, 3.61, 6.56], [-7.49, 2.89, 6.56], [-7.52, 2.88, 9.88], [-8.77, 3.6, 9.88], [-8.76, 3.61, 13.25], [-7.51, 2.89, 13.25], [-7.51, 2.89, 16.49], [-8.76, 3.61, 16.49], [-8.75, 3.61, 19.84], [-7.49, 2.89, 19.84], [-7.5, 2.86, 23.23], [-8.75, 3.59, 23.21], [-4.99, 1.44, 6.56], [-3.74, 0.72, 6.56], [-3.76, 0.71, 9.88], [-5.01, 1.44, 9.88], [-5.0, 1.44, 13.25], [-3.75, 0.72, 13.25], [-3.75, 0.72, 16.49], [-5.0, 1.44, 16.49], [-4.99, 1.44, 19.84], [-3.74, 0.72, 19.84], [-3.74, 0.69, 23.18], [-5.0, 1.42, 23.2], [-6.24, 3.61, 6.56], [-4.99, 2.89, 6.56], [-5.01, 2.88, 9.88], [-6.27, 3.6, 9.88], [-6.26, 3.61, 13.25], [-5.0, 2.89, 13.25], [-5.0, 2.89, 16.49], [-6.26, 3.61, 16.49], [-6.24, 3.61, 19.84], [-4.99, 2.89, 19.84], [-4.99, 2.86, 23.2], [-6.24, 3.59, 23.22], [-2.49, 1.44, 6.56], [-1.23, 0.72, 6.56], [-1.26, 0.71, 9.88], [-2.51, 1.44, 9.88], [-2.5, 1.44, 13.25], [-1.25, 0.72, 13.25], [-1.25, 0.72, 16.49], [-2.5, 1.44, 16.49], [-2.49, 1.44, 19.84], [-1.24, 0.72, 19.85], [-1.24, 0.7, 23.16], [-2.49, 1.42, 23.18], [-3.74, 3.61, 6.56], [-2.49, 2.89, 6.56], [-2.51, 2.88, 9.88], [-3.76, 3.6, 9.88], [-3.75, 3.61, 13.25], [-2.5, 2.89, 13.25], [-2.5, 2.89, 16.49], [-3.75, 3.61, 16.49], [-3.74, 3.61, 19.84], [-2.49, 2.89, 19.84], [-2.5, 2.86, 23.21], [-3.74, 3.59, 23.18], [-12.49, 1.44, 6.56], [-11.24, 0.72, 6.56], [-11.27, 0.71, 9.88], [-0.01, 1.44, 9.88], [0.0, 1.44, 13.25], [-11.26, 0.72, 13.25], [-11.26, 0.72, 16.49], [0.0, 1.44, 16.49], [-12.5, 1.44, 19.84], [-11.25, 0.72, 19.84], [-11.25, 0.7, 23.17], [-12.5, 1.42, 23.16], [-1.23, 3.61, 6.56], [-12.49, 2.89, 6.56], [-0.01, 2.88, 9.88], [-1.26, 3.6, 9.88], [-1.25, 3.61, 13.25], [0.0, 2.89, 13.25], [0.0, 2.89, 16.49], [-1.25, 3.61, 16.49], [-1.24, 3.61, 19.84], [-12.5, 2.89, 19.84], [-12.5, 2.86, 23.22], [-1.24, 3.59, 23.23], [-7.57, 2.56, 43.84], [-5.48, 0.39, 43.64], [-3.4, 2.56, 41.7], [-3.4, 0.39, 41.71], [-5.48, 2.55, 41.7], [-5.49, 0.39, 39.74], [-3.4, 2.57, 39.52], [-5.48, 0.39, 37.19], [-3.4, 2.56, 36.97], [-5.48, 0.39, 35.01], [-5.48, 2.56, 35.01], [-3.4, 0.39, 35.01], [-7.57, 2.56, 33.05], [-5.48, 0.39, 32.83], [-7.67, 2.57, 30.46], [-5.49, 0.39, 30.28], [-7.57, 2.56, 28.29], [-7.59, 0.39, 28.29], [-5.49, 2.55, 28.39], [-5.47, 0.37, 26.4], [-3.34, 2.57, 26.23], [-3.4, 2.56, 43.84], [-1.31, 0.39, 43.64], [-11.74, 2.56, 41.7], [-11.74, 0.39, 41.71], [-1.31, 2.55, 41.7], [-1.32, 0.39, 39.74], [-11.74, 2.57, 39.52], [-1.31, 0.39, 37.19], [-11.74, 2.56, 36.97], [-1.31, 0.39, 35.01], [-1.31, 2.56, 35.01], [-11.74, 0.39, 35.01], [-3.4, 2.56, 33.05], [-1.31, 0.39, 32.83], [-3.46, 2.56, 30.53], [-1.31, 0.39, 30.3], [-3.39, 2.56, 28.35], [-3.39, 0.39, 28.34], [-1.31, 2.55, 28.59], [-1.31, 0.39, 26.41], [-11.97, 2.58, 26.19], [-11.74, 2.56, 43.84], [-9.65, 0.39, 43.64], [-7.57, 2.56, 41.7], [-7.57, 0.39, 41.71], [-9.65, 2.55, 41.7], [-9.66, 0.39, 39.74], [-7.57, 2.57, 39.52], [-9.65, 0.39, 37.19], [-7.57, 2.56, 36.97], [-9.65, 0.39, 35.01], [-9.65, 2.56, 35.01], [-7.57, 0.39, 35.01], [-11.74, 2.56, 33.05], [-9.65, 0.39, 32.83], [-11.57, 2.57, 30.48], [-9.65, 0.39, 30.28], [-11.74, 2.56, 28.31], [-11.71, 0.39, 28.31], [-9.66, 2.54, 28.02], [-9.64, 0.37, 26.36], [-7.44, 2.6, 26.15]], "relaxed_positions_A": [[-9.99, 1.44, 6.56], [-8.74, 0.72, 6.56], [-8.77, 0.71, 9.88], [-10.02, 1.44, 9.88], [-10.01, 1.44, 13.25], [-8.76, 0.72, 13.25], [-8.76, 0.72, 16.49], [-10.01, 1.44, 16.49], [-10.0, 1.44, 19.83], [-8.75, 0.72, 19.83], [-8.74, 0.7, 23.14], [-10.0, 1.42, 23.17], [-11.24, 3.61, 6.56], [-9.99, 2.89, 6.56], [-10.02, 2.88, 9.88], [-11.27, 3.6, 9.88], [-11.26, 3.61, 13.25], [-10.01, 2.89, 13.25], [-10.01, 2.89, 16.49], [-11.26, 3.61, 16.49], [-11.25, 3.61, 19.83], [-10.0, 2.89, 19.83], [-10.0, 2.87, 23.17], [-11.25, 3.59, 23.15], [-7.49, 1.44, 6.56], [-6.24, 0.72, 6.56], [-6.27, 0.71, 9.88], [-7.52, 1.44, 9.88], [-7.51, 1.44, 13.25], [-6.26, 0.72, 13.25], [-6.26, 0.72, 16.49], [-7.51, 1.44, 16.49], [-7.5, 1.44, 19.83], [-6.24, 0.72, 19.83], [-6.25, 0.7, 23.14], [-7.5, 1.42, 23.13], [-8.74, 3.61, 6.56], [-7.49, 2.89, 6.56], [-7.52, 2.88, 9.88], [-8.77, 3.6, 9.88], [-8.76, 3.61, 13.25], [-7.51, 2.89, 13.25], [-7.51, 2.89, 16.49], [-8.76, 3.61, 16.49], [-8.75, 3.61, 19.83], [-7.5, 2.89, 19.83], [-7.5, 2.86, 23.22], [-8.75, 3.59, 23.18], [-4.99, 1.44, 6.56], [-3.74, 0.72, 6.56], [-3.76, 0.71, 9.88], [-5.01, 1.44, 9.88], [-5.0, 1.44, 13.25], [-3.75, 0.72, 13.25], [-3.75, 0.72, 16.49], [-5.0, 1.44, 16.49], [-4.99, 1.44, 19.83], [-3.74, 0.72, 19.83], [-3.74, 0.7, 23.16], [-4.99, 1.42, 23.18], [-6.24, 3.61, 6.56], [-4.99, 2.89, 6.56], [-5.01, 2.88, 9.88], [-6.27, 3.6, 9.88], [-6.26, 3.61, 13.25], [-5.0, 2.89, 13.25], [-5.0, 2.89, 16.49], [-6.26, 3.61, 16.49], [-6.24, 3.61, 19.83], [-4.99, 2.89, 19.83], [-4.99, 2.87, 23.18], [-6.24, 3.59, 23.19], [-2.49, 1.44, 6.56], [-1.23, 0.72, 6.56], [-1.26, 0.71, 9.88], [-2.51, 1.44, 9.88], [-2.5, 1.44, 13.25], [-1.25, 0.72, 13.25], [-1.25, 0.72, 16.49], [-2.5, 1.44, 16.49], [-2.49, 1.44, 19.84], [-1.24, 0.72, 19.84], [-1.24, 0.7, 23.14], [-2.49, 1.42, 23.16], [-3.74, 3.61, 6.56], [-2.49, 2.89, 6.56], [-2.51, 2.88, 9.88], [-3.76, 3.6, 9.88], [-3.75, 3.61, 13.25], [-2.5, 2.89, 13.25], [-2.5, 2.89, 16.49], [-3.75, 3.61, 16.49], [-3.74, 3.61, 19.84], [-2.49, 2.89, 19.83], [-2.5, 2.86, 23.2], [-3.74, 3.59, 23.16], [-12.49, 1.44, 6.56], [-11.24, 0.72, 6.56], [-11.27, 0.71, 9.88], [-0.01, 1.44, 9.88], [0.0, 1.44, 13.25], [-11.26, 0.72, 13.25], [-11.26, 0.72, 16.49], [0.0, 1.44, 16.49], [-12.5, 1.44, 19.84], [-11.25, 0.72, 19.83], [-11.25, 0.7, 23.15], [-12.5, 1.42, 23.15], [-1.23, 3.61, 6.56], [-12.49, 2.89, 6.56], [-0.01, 2.88, 9.88], [-1.26, 3.6, 9.88], [-1.25, 3.61, 13.25], [0.0, 2.89, 13.25], [0.0, 2.89, 16.49], [-1.25, 3.61, 16.49], [-1.24, 3.61, 19.83], [-12.5, 2.89, 19.83], [-12.5, 2.86, 23.21], [-1.24, 3.59, 23.21], [-7.57, 2.56, 43.84], [-5.48, 0.39, 43.64], [-3.4, 2.56, 41.69], [-3.4, 0.39, 41.71], [-5.48, 2.55, 41.7], [-5.49, 0.39, 39.74], [-3.4, 2.57, 39.52], [-5.48, 0.39, 37.19], [-3.4, 2.56, 36.96], [-5.48, 0.39, 35.01], [-5.48, 2.56, 35.01], [-3.4, 0.39, 35.01], [-7.57, 2.56, 33.05], [-5.48, 0.39, 32.82], [-7.66, 2.56, 30.46], [-5.49, 0.39, 30.27], [-7.57, 2.56, 28.28], [-7.59, 0.39, 28.27], [-5.49, 2.55, 28.36], [-5.48, 0.37, 26.4], [-3.34, 2.57, 26.2], [-3.4, 2.56, 43.84], [-1.31, 0.39, 43.64], [-11.74, 2.56, 41.69], [-11.74, 0.39, 41.71], [-1.31, 2.55, 41.7], [-1.32, 0.39, 39.74], [-11.74, 2.57, 39.52], [-1.31, 0.39, 37.19], [-11.74, 2.56, 36.96], [-1.31, 0.39, 35.01], [-1.31, 2.56, 35.01], [-11.74, 0.39, 35.01], [-3.4, 2.56, 33.05], [-1.31, 0.39, 32.82], [-3.46, 2.56, 30.51], [-1.31, 0.39, 30.28], [-3.39, 2.56, 28.33], [-3.4, 0.39, 28.32], [-1.31, 2.55, 28.53], [-1.32, 0.4, 26.41], [-11.94, 2.57, 26.16], [-11.74, 2.56, 43.84], [-9.65, 0.39, 43.64], [-7.57, 2.56, 41.69], [-7.57, 0.39, 41.71], [-9.65, 2.55, 41.7], [-9.66, 0.39, 39.74], [-7.57, 2.57, 39.52], [-9.65, 0.39, 37.19], [-7.57, 2.56, 36.96], [-9.65, 0.39, 35.01], [-9.65, 2.56, 35.01], [-7.57, 0.39, 35.01], [-11.74, 2.56, 33.05], [-9.65, 0.39, 32.82], [-11.59, 2.56, 30.47], [-9.65, 0.39, 30.27], [-11.74, 2.56, 28.3], [-11.72, 0.39, 28.29], [-9.66, 2.54, 28.05], [-9.65, 0.36, 26.36], [-7.44, 2.59, 26.13]], "largest_force_eV_per_A": 0.049}, "run_times": ["structure search with the learned potential PET-MAD and D3 (183 atoms): 616 s on 16 vCPUs (AMD EPYC).", "r²SCAN+rVV10 potentials and edges of a bulk crystal in our DFT code, 2 runs (4 to 7 atoms): 3 to 9 s each on 16 vCPUs (AMD EPYC, Intel Xeon).", "HSE06 band edges of a bulk crystal in our DFT code, 2 runs (4 to 7 atoms): 4 to 12 s each on 16 vCPUs (AMD EPYC, Intel Xeon).", "r²SCAN+rVV10 relaxation of a slab in our DFT code, 3 runs (63 to 183 atoms): 48 to 230 s each on 16 vCPUs (AMD EPYC, Intel Xeon).", "r²SCAN+rVV10 single point of a slab in our DFT code, 3 runs (63 to 183 atoms): 32 to 123 s each on 16 vCPUs (AMD EPYC)."]}